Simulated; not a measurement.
{"film": "amorphous In–Hf–Zn oxide (In:Hf:Zn = 3:1:2)", "defect": "an oxygen vacancy", "series": "Oxygen vacancies in amorphous In–Hf–Zn oxide (In:Hf:Zn = 3:1:2), from site to site", "method": "Plane-wave PAW DFT in our DFT code, at the one k-point (¼, ¼, ¼) and at the film's own fixed lattice. r²SCAN found the structures, with the middle of a smooth cutoff at 330 eV in the searches and then at 540 eV. HSE06, DD-PBE0 and HISS are single points at those structures, at 510 eV. DD-PBE0 has 1/ε∞ = 0.251 of exact exchange, by the film's calculated ε∞, and HISS is a double range-separated hybrid. An even number of electrons was relaxed without spin, and then tested for a lower magnetic state in r²SCAN, but in the hybrids only at saddles with a narrow gap. \"HSE06, relaxed\" is no single point, but has each structure converged again in HSE06. At each charge DFT relaxed starting structures about the site, and for a full shell that stayed there a learned potential proposed more. The lowest form at the site was taken, which needn't be the lowest in the cell. Where hops were searched, it then settled, step by step, into any lower minimum that it reaches with its electrons kept, either over less than 0.2 eV or, if that minimum is no hop away, by a way no higher than its lowest hop. Values are for the settled form unless they say otherwise. A vacancy lies at that O site of the perfect film which is left over when all O are matched to those by the least movement, so it can move while trapped electrons stay on some of the same metals. An ionised one often settles at another site, and its main level then includes that move. Annealing, which wasn't done, would let an ionised one find lower sites and the glass close up further about it, and so raise its levels. Where no other start held two electrons, some moved metals or an O by 1 to 3 Å to make room for them, and how fast such a form arises is unknown. A hop moves an O or H by over 1.5 Å to another site, or changes what an H is bonded to. It keeps any trapped electrons at every minimum and saddle on its way, and in r²SCAN has a barrier back of at least 0.15 eV. Its barrier is r²SCAN's highest saddle over the start, with no zero-point energy or correction for images. Where it has several, those within 0.1 eV of that one were tested too, and some lower ones, as where its prefactor is large. Its rate adds the waiting time over any of them that lengthens the wait by a quarter or more in some method. An untested one may still be the slowest. A rate is along that one way, and counts no time in any minimum but the start. A hop's end may fall further. A single hop may be undone, so these aren't the activation energies of diffusion. Climbing-image nudged elastic bands (NEBs) ran towards the likeliest neighbouring minima. A saddle was sought at each hump, and any that converged was relaxed down both sides, until saddles, or NEBs with no hump, joined the two ends, or a few rounds had run. The lowest hops found are given, with each sort of end in turn. Rates are from harmonic transition-state theory with quantum modes and no thermal expansion, times Skodje and Truhlar's tunnelling factor for a parabolic barrier. A prefactor is one saddle's rate divided by exp(−barrier/kT), so it includes the zero-point energy, which the barrier leaves out. Every method's rate has r²SCAN's prefactor, in which any other mode within 15 cm⁻¹ of zero counts as 15. The modes are the whole cell's, at the lower cutoff. Structures and charges are r²SCAN's. A metal counts as bonded to O and to H within 2.65 and 2.45 Å for In, 2.75 and 2.45 Å for Hf and 2.5 and 2.25 Å for Zn. A bond to O is broken or made if it passes that by 0.15 Å on both sides. Coordinates are in Å from the O, the vacant site, the H or the middle of two H.", "film's_making": "The film is modelled by 6 cubic and periodic cells of 145 atoms, with no surface and no hydrogen of their own. They're fully oxidised (In at +3, Hf at +4, Zn at +2), so no cation dopes them, and they have no carriers. A learned potential cooled each from a melt, at 30 K/ps from 1,900 to 700 K, at no pressure. Its cations began mixed at random, and cells so small can't show whether they would separate. 1 more of this film's cells was dropped for beginning to crystallise. r²SCAN relaxed the cells to zero pressure, though a cube keeps a shear stress, mostly of 1 to 2 GPa, and aged them: it put a vacancy (neutral, and +2) or a proton at each O, or a hydride beside each metal atom, relaxed, undid that and relaxed again, and kept forms that were over 0.04 eV lower with no O–O or metal–metal bond. A wider search can still find lower ones. A sputtered or ALD film isn't made so, and its structure may differ.", "known_errors": "A random sample of defects was repeated, across some tens of amorphous oxides of In or Sn with various other cations. At the same structures, 55 r²SCAN barriers differed in VASP by 0.04 eV (root mean square; 5% of their mean). Against the RPA at the same structures, 227 barriers differed by 14% of their mean in r²SCAN, 8% in HSE06, 7% in DD-PBE0 and 18% in HISS (root mean squares). On average r²SCAN's were 7% lower, and HISS's 7% higher. The following tests are of the same methods in amorphous In–Ga–Zn oxides, and not in this film. At 34 sites r²SCAN's search was repeated with twice the effort and another seed. Of their 50 lowest barriers, 37 stayed within 0.05 eV. The rest moved by a median of 24%, and three several-fold, mostly as the defect began in another form. At the full cutoff and with opposite finite differences, 12 hops' r²SCAN prefactors moved by 0.08 of a decade (root mean square; 20%), but the harmonic approximation itself wasn't tested. Converged again in cells eight times as large, in r²SCAN at the lower cutoff, 61 barriers moved by 0.10 eV (root mean square; 12% of their mean), and most where the defect rearranges the film widely. Nine more had saddles whose filled level lay over r²SCAN's conduction edge or within 0.3 eV of it, and at least four of those ionised. Even with their electrons kept at the defect, the nine fell by 25% on average (17% in HSE06 at those structures), and two by over 75%. ", "lab_check": "Nothing that this method gives for defects in this film has been checked against measurements. Against six measured amorphous oxides with Sn or Mg, HSE06's gaps were on average 31% too narrow, and HISS's and DD-PBE0's 12 and 15% off (root mean squares). What follows is of the same method in oxides of In, Ga and Zn alone. We found no measured barrier or rate that is known to be this defect's, so these values are unchecked. Models of films' anneals and transistors' drift that were built on like calculations have missed their tests against measurements.", "cell": {"atoms": "In30 Hf10 Zn20 O85", "side_Å": 12.21, "film's_density_g/cm³": 7.16}, "site": "cell 5, site 66 (In2Zn2), an O that was chosen at random, apart from its cell's others", "charges": [{"charge": "+2", "start": {"vacant_O_site_in_the_perfect_film,_which_isn't_the_chosen_one": {"its_metals_(and_how_many_O_each_has)": "Zn at 1.98 Å (4 O), Zn at 1.99 Å (4 O), Hf at 2.09 Å (6 O), In at 2.24 Å (5 O)", "Bader_charge_e": -1.32, "electron's_potential_energy_over_the_mean_at_O_eV": 0.07}}, "search": "19 relaxations at neighbouring places, 38 NEBs and 41 saddles", "hops": [{"hop": "the vacancy moves", "saddles_on_the_way": 5, "at_the_highest": "a rearrangement on the way", "film's_change": {"furthest_move": "O by 2.42 Å", "move_over_0.5_Å": "3 O", "bonds_broken": "2 In–O and 2 Zn–O", "bonds_made": "2 In–O, 1 Hf–O and 2 Zn–O"}, "saddle": {"its_unstable_mode_moves_most": "O", "moving_O's_metals": "Zn at 1.86 Å (4 O), In at 2.01 Å (5 O), In at 2.12 Å (5 O)", "atoms_within_3.5_Å_of_the_moving_O_xyz": "O 0.00 0.00 0.00; Zn -0.74 0.59 -1.61; In -0.68 0.05 1.89; In 2.09 -0.36 0.03; O 2.01 1.41 -1.12; O -0.85 -1.29 -2.42; O 1.42 0.21 2.61; O -0.17 -1.85 2.35; Zn 1.47 2.66 0.12; Zn -1.80 -2.27 -1.05; O -2.43 1.73 -0.99; O -2.13 1.67 1.74; O 2.41 -2.29 0.75; O 2.68 -0.93 -2.00", "imaginary_wavenumber_cm⁻¹": 72}, "end": {"metals_about_the_emptied_site": "In2Zn2"}, "end_over_the_start_eV": {"r²SCAN": 0.62, "HSE06": 0.65, "DD-PBE0": 0.66, "HISS": 0.75, "HSE06, relaxed": 0.66}, "barrier_eV": {"r²SCAN": 0.83, "HSE06": 0.84, "DD-PBE0": 0.84, "HISS": 0.87, "HSE06, relaxed": 0.85}, "barrier's_range_across_methods": {"eV": 0.04, "percent_of_their_mean": 4}, "zero-point_change_eV": -0.02, "rates": {"100 °C": {"prefactor_THz": 9.4, "log10_of_the_rate_per_second": {"r²SCAN": 1.8, "HSE06": 1.6, "DD-PBE0": 1.6, "HISS": 1.2, "HSE06, relaxed": 1.4}, "range_in_decades": 0.5}, "250 °C": {"prefactor_THz": 9.4, "log10_of_the_rate_per_second": {"r²SCAN": 5.0, "HSE06": 4.9, "DD-PBE0": 4.8, "HISS": 4.6, "HSE06, relaxed": 4.7}, "range_in_decades": 0.4}, "400 °C": {"prefactor_THz": 9.4, "log10_of_the_rate_per_second": {"r²SCAN": 6.8, "HSE06": 6.7, "DD-PBE0": 6.7, "HISS": 6.5, "HSE06, relaxed": 6.6}, "range_in_decades": 0.3}}}, {"hop": "the vacancy moves", "saddles_on_the_way": 4, "film's_change": {"furthest_move": "O by 2.58 Å", "move_over_0.5_Å": "4 O and 2 Zn", "bonds_broken": "1 In–O, 1 Hf–O and 4 Zn–O", "bonds_made": "1 In–O, 1 Hf–O and 3 Zn–O"}, "saddle": {"its_unstable_mode_moves_most": "O", "moving_O's_metals": "Zn at 1.91 Å (4 O), In at 2.04 Å (5 O), In at 2.05 Å (5 O)", "atoms_within_3.5_Å_of_the_moving_O_xyz": "O 0.00 0.00 0.00; Zn 0.51 1.77 -0.51; In -1.65 -0.68 0.98; In 1.60 -0.99 -0.82; O 1.75 0.97 -1.82; O -2.45 -1.28 -0.82; Zn -1.72 -0.17 -2.34; O 1.76 2.17 0.94; O -0.63 -2.27 1.78; O -2.79 1.16 0.98; O 3.19 -0.37 0.46; O -0.70 2.89 -1.56; O 1.71 -2.94 -0.06", "imaginary_wavenumber_cm⁻¹": 108}, "end": {"metals_about_the_emptied_site": "InHfZn2"}, "end_over_the_start_eV": {"r²SCAN": 0.65, "HSE06": 0.69, "DD-PBE0": 0.69, "HISS": 0.77, "HSE06, relaxed": 0.7}, "barrier_eV": {"r²SCAN": 0.84, "HSE06": 0.86, "DD-PBE0": 0.86, "HISS": 0.9, "HSE06, relaxed": 0.87}, "barrier's_range_across_methods": {"eV": 0.05, "percent_of_their_mean": 6}, "zero-point_change_eV": 0.01, "rates": {"100 °C": {"prefactor_THz": 0.63, "log10_of_the_rate_per_second": {"r²SCAN": 0.4, "HSE06": 0.2, "DD-PBE0": 0.1, "HISS": -0.3, "HSE06, relaxed": 0.1}, "range_in_decades": 0.7}, "250 °C": {"prefactor_THz": 0.66, "log10_of_the_rate_per_second": {"r²SCAN": 3.7, "HSE06": 3.5, "DD-PBE0": 3.5, "HISS": 3.2, "HSE06, relaxed": 3.5}, "range_in_decades": 0.5}, "400 °C": {"prefactor_THz": 0.67, "log10_of_the_rate_per_second": {"r²SCAN": 5.5, "HSE06": 5.4, "DD-PBE0": 5.3, "HISS": 5.1, "HSE06, relaxed": 5.3}, "range_in_decades": 0.4}}}, {"hop": "the vacancy moves", "saddles_on_the_way": 5, "film's_change": {"furthest_move": "O by 2.83 Å", "move_over_0.5_Å": "5 O and 1 Zn", "bonds_broken": "2 In–O, 1 Hf–O and 4 Zn–O", "bonds_made": "1 In–O, 2 Hf–O and 3 Zn–O"}, "saddle": {"its_unstable_mode_moves_most": "O", "moving_O's_metals": "Zn at 1.88 Å (4 O), In at 2.05 Å (5 O), In at 2.06 Å (5 O)", "atoms_within_3.5_Å_of_the_moving_O_xyz": "O 0.00 0.00 0.00; Zn 0.48 1.76 -0.46; In -1.62 -0.67 1.08; In 1.65 -0.98 -0.74; O 1.82 0.98 -1.74; Zn -1.61 -0.11 -2.22; O -2.41 -1.25 -0.73; O -0.52 -2.20 1.87; O 1.98 2.23 0.79; O -2.70 1.21 1.07; O 3.27 -0.35 0.51; O -0.61 2.97 -1.47; O 1.79 -2.90 0.05", "imaginary_wavenumber_cm⁻¹": 120}, "end": {"metals_about_the_emptied_site": "In2Zn"}, "end_over_the_start_eV": {"r²SCAN": -0.53, "HSE06": -0.48, "DD-PBE0": -0.49, "HISS": -0.43, "HSE06, relaxed": -0.48}, "barrier_eV": {"r²SCAN": 0.85, "HSE06": 0.9, "DD-PBE0": 0.9, "HISS": 0.93, "HSE06, relaxed": 0.91}, "barrier's_range_across_methods": {"eV": 0.08, "percent_of_their_mean": 9}, "zero-point_change_eV": 0.02, "other_saddles_that_slow_it": [{"over_r²SCAN's_highest_eV": {"r²SCAN": -0.02, "HSE06": 0.02, "DD-PBE0": 0.02, "HISS": 0.07}, "imaginary_wavenumber_cm⁻¹": 142, "zero-point_change_eV": -0.01, "prefactor_THz": {"100 °C": 18.0, "250 °C": 18.0, "400 °C": 18.0}}], "rates": {"100 °C": {"prefactor_THz": 0.77, "log10_of_the_rate_per_second": {"r²SCAN": 0.4, "HSE06": -0.2, "DD-PBE0": -0.3, "HISS": -0.8, "HSE06, relaxed": -0.4}, "range_in_decades": 1.2}, "250 °C": {"prefactor_THz": 0.82, "log10_of_the_rate_per_second": {"r²SCAN": 3.7, "HSE06": 3.3, "DD-PBE0": 3.2, "HISS": 2.9, "HSE06, relaxed": 3.1}, "range_in_decades": 0.8}, "400 °C": {"prefactor_THz": 0.85, "log10_of_the_rate_per_second": {"r²SCAN": 5.5, "HSE06": 5.2, "DD-PBE0": 5.2, "HISS": 4.9, "HSE06, relaxed": 5.1}, "range_in_decades": 0.6}}, "notes": ["Its rates count the other saddle given too, while the barrier and the prefactor beside them are those of r²SCAN's highest alone. A height over it is from single points at both saddles, as the search left them, with spin tested only at a narrow gap. Relaxed HSE06 takes HSE06's."]}]}, {"charge": "0", "start": {"vacant_O_site_in_the_perfect_film": {"its_metals_(and_how_many_O_each_has)": "Zn at 1.93 Å (4 O), Zn at 1.98 Å (5 O), In at 2.10 Å (5 O), In at 2.12 Å (6 O)", "Bader_charge_e": -1.28, "electron's_potential_energy_over_the_mean_at_O_eV": -0.48}, "trapped_electrons": {"of_the_highest_filled_level": "Zn with 3 O has 16% (and gains 0.50 e), In with 5 O has 10% (and gains 0.38 e), In with 4 O has 9% (and gains 0.33 e)", "closest_of_those_metals": "Zn–In at 2.68 Å, against 2.91 in the perfect film"}}, "search": "14 relaxations at neighbouring places, 23 NEBs and 24 saddles", "ionising": "It can give electrons to the conduction band. In r²SCAN the lowest such way found has its top 0.75 eV over the start. That is only an upper bound, and has no rate, since the band lies well over its true edge at this k-point.", "hops": [{"hop": "the O about it rearrange, while its electrons stay on the same two metals", "saddles_on_the_way": 1, "at_the_highest": "a rearrangement on the way", "film's_change": {"furthest_move": "O by 2.88 Å", "move_over_0.5_Å": "2 O and 2 Zn", "bonds_broken": "1 In–O and 3 Zn–O", "bonds_made": "1 In–O and 4 Zn–O"}, "saddle": {"its_unstable_mode_moves_most": "O", "moving_O's_metals": "Zn at 2.13 Å (6 O), In at 2.16 Å (5 O), Zn at 2.17 Å (5 O), In at 2.46 Å (6 O), In at 2.60 Å (6 O)", "atoms_within_3.5_Å_of_the_moving_O_xyz": "O 0.00 0.00 0.00; Zn 1.49 -0.29 1.49; In -0.87 1.95 0.28; Zn -0.99 -0.49 -1.86; In 1.81 1.27 -1.08; In -1.28 -1.82 1.35; O 2.43 -0.73 -0.71; O 1.35 1.80 1.38; O 0.81 -2.28 1.09; O -2.07 1.12 -1.26; O -1.74 -1.98 -0.75; Hf 1.28 -2.64 -0.95; O 0.66 -1.61 -2.81; O -1.61 1.69 2.36; Zn 0.21 1.64 3.01", "imaginary_wavenumber_cm⁻¹": 156}, "end": {"trapped_electrons": {"of_the_highest_filled_level": "Zn with 3 O has 21% (and gains 0.51 e), In with 5 O has 17% (and gains 0.59 e)", "closest_of_those_metals": "Zn–In at 2.59 Å, against 3.43 in the perfect film"}, "metals_about_the_emptied_site": "In2Zn"}, "end_over_the_start_eV": {"r²SCAN": 0.17, "HSE06": 0.15, "DD-PBE0": 0.16, "HISS": 0.21, "HSE06, relaxed": 0.15}, "barrier_eV": {"r²SCAN": 0.73, "HSE06": 0.79, "DD-PBE0": 0.8, "HISS": 0.94, "HSE06, relaxed": 0.79}, "barrier's_range_across_methods": {"eV": 0.22, "percent_of_their_mean": 27}, "zero-point_change_eV": -0.05, "rates": {"100 °C": {"prefactor_THz": 180.0, "log10_of_the_rate_per_second": {"r²SCAN": 4.4, "HSE06": 3.5, "DD-PBE0": 3.5, "HISS": 1.5, "HSE06, relaxed": 3.5}, "range_in_decades": 2.9}, "250 °C": {"prefactor_THz": 160.0, "log10_of_the_rate_per_second": {"r²SCAN": 7.2, "HSE06": 6.5, "DD-PBE0": 6.5, "HISS": 5.1, "HSE06, relaxed": 6.6}, "range_in_decades": 2.1}, "400 °C": {"prefactor_THz": 150.0, "log10_of_the_rate_per_second": {"r²SCAN": 8.7, "HSE06": 8.2, "DD-PBE0": 8.2, "HISS": 7.1, "HSE06, relaxed": 8.2}, "range_in_decades": 1.6}}}]}], "note_on_the_runs": "A run of rough relaxations has up to four, with the time of all and the steps of the longest.", "run_times": ["rough r²SCAN relaxations of a search, in our DFT code, 11 runs (144 atoms): 197 to 1,511 s each on 4 vCPUs (AMD EPYC, Intel Xeon).", "rough r²SCAN bands, with their saddles and descents, in our DFT code, 61 runs (144 atoms): 220 to 3,377 s each on 4 vCPUs (AMD EPYC, Intel Xeon).", "r²SCAN saddle search and single point, in our DFT code, 5 runs (144 atoms): 502 to 725 s each on 8 vCPUs (AMD EPYC, Intel Xeon).", "single points in HSE06, DD-PBE0, HISS, with the search for lower states, in our DFT code, 8 runs (144 atoms): 44 to 58 s each on one H100.", "HSE06 saddle search and single point, in our DFT code, 4 runs (144 atoms): 27 to 34 s each on one H100.", "r²SCAN relaxation and single point, in our DFT code, 4 runs (144 atoms): 281 to 732 s each on 8 vCPUs (AMD EPYC, Intel Xeon).", "HSE06 relaxation and single point, in our DFT code, 4 runs (144 atoms): 22 to 27 s each on one H100.", "the whole cell's rough r²SCAN force constants, by finite differences, in our DFT code, 7 runs (144 atoms): 142 to 197 s each on one H100.", "single points in r²SCAN, HSE06, DD-PBE0, HISS, with the search for lower states, in our DFT code, 2 runs (144 atoms): 51 to 59 s each on one H100."]}